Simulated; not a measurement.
{"formula": "Ca4Zn3F14", "space_group": "P-62m", "property": "Raman spectrum", "method": {"name": "harmonic modes at Γ, from force constants, Born charges and Raman tensors by perturbation theory in r²SCAN, with Placzek's formula for a powder's areas at 532 nm and 300 K, off resonance", "program": "The DFT code, with our own scripts for the modes, their symmetries and their areas", "known_error": "In our tests on 40 insulators, half of 110 measured Raman lines were met within 1.4%, and nine in ten within 7%; the line of largest area was the one that is measured strongest in 8 of 10 crystals (whose spectra we took from memory), and no efficiency was set against a measured one."}, "notes": ["Strongest means of largest area. Widths aren't calculated, and a narrow line may stand taller.", "Only a few kinds of bond are examined in naming a mode's motion, so it may also stretch others.", "Stability away from Γ wasn't calculated.", "The remaining notes are on the crystal's structure and ground state.", "The gap of a halide in r²SCAN is typically 25 to 35% too narrow, by our tests."], "caution": "Some of these results are doubtful; see the notes after them.", "values": {"lines_allowed_by_symmetry": 26, "strongest_line_cm-1": 203, "strongest_line_percent_of_area": 18, "strongest_line_efficiency_1e-9_per_cm_per_sr": 6.5, "total_efficiency_1e-9_per_cm_per_sr": 36, "lines": [{"frequency_cm-1": 97, "symmetry": "A1′", "area_percent_of_strongest": 16, "kinetic_energy_and_motion": "Zn 97%; stretches Zn–F"}, {"frequency_cm-1": 103, "symmetry": "E′", "area_percent_of_strongest": 6, "kinetic_energy_and_motion": "Zn 45%, F 32%, Ca 24%"}, {"frequency_cm-1": 106, "symmetry": "E″", "area_percent_of_strongest": 30, "kinetic_energy_and_motion": "F 63%, Ca 23%"}, {"frequency_cm-1": 117, "symmetry": "E′", "area_percent_of_strongest": 21, "kinetic_energy_and_motion": "Zn 70%, F 21%; stretches Zn–F"}, {"frequency_cm-1": 151, "symmetry": "E″", "area_percent_of_strongest": 13, "kinetic_energy_and_motion": "Zn 51%, F 46%"}, {"frequency_cm-1": 181, "symmetry": "E′", "area_percent_of_strongest": 2, "kinetic_energy_and_motion": "Ca 54%, F 39%"}, {"frequency_cm-1": 188, "symmetry": "E′", "area_percent_of_strongest": "<1", "kinetic_energy_and_motion": "F 61%, Ca 35%"}, {"frequency_cm-1": 191, "symmetry": "A1′", "area_percent_of_strongest": 61, "kinetic_energy_and_motion": "F 99%"}, {"frequency_cm-1": 194, "symmetry": "E″", "area_percent_of_strongest": 21, "kinetic_energy_and_motion": "F 62%, Ca 35%"}, {"frequency_cm-1": 203, "symmetry": "E″", "area_percent_of_strongest": 100, "kinetic_energy_and_motion": "F 63%, Ca 31%"}, {"frequency_cm-1": 208, "symmetry": "E′", "area_percent_of_strongest": "<1", "kinetic_energy_and_motion": "F 53%, Ca 45%"}, {"frequency_cm-1": 219, "symmetry": "E″", "area_percent_of_strongest": 52, "kinetic_energy_and_motion": "F 93%"}, {"frequency_cm-1": 229, "symmetry": "E′", "area_percent_of_strongest": "<1", "kinetic_energy_and_motion": "Ca 61%, F 39%"}, {"frequency_cm-1": 258, "symmetry": "E′", "area_percent_of_strongest": 33, "kinetic_energy_and_motion": "F 80%"}, {"frequency_cm-1": 262, "symmetry": "E′", "area_percent_of_strongest": 24, "kinetic_energy_and_motion": "F 91%"}, {"frequency_cm-1": 280, "symmetry": "E′", "area_percent_of_strongest": 25, "kinetic_energy_and_motion": "F 85%; stretches Zn–F"}, {"frequency_cm-1": 303, "symmetry": "A1′", "area_percent_of_strongest": 13, "kinetic_energy_and_motion": "Ca 81%, F 17%"}, {"frequency_cm-1": 311, "symmetry": "E″", "area_percent_of_strongest": 11, "kinetic_energy_and_motion": "F 97%"}, {"frequency_cm-1": 324, "symmetry": "E′", "area_percent_of_strongest": 14, "kinetic_energy_and_motion": "F 75%, Ca 20%"}, {"frequency_cm-1": 345, "symmetry": "A1′", "area_percent_of_strongest": 6, "kinetic_energy_and_motion": "F 95%"}, {"frequency_cm-1": 382, "symmetry": "E′", "area_percent_of_strongest": "<1", "kinetic_energy_and_motion": "F 97%; stretches Zn–F"}, {"frequency_cm-1": 393, "symmetry": "A1′", "area_percent_of_strongest": 7, "kinetic_energy_and_motion": "F 99%; stretches Zn–F"}, {"frequency_cm-1": 416, "symmetry": "E″", "area_percent_of_strongest": 3, "kinetic_energy_and_motion": "F 75%, Zn 24%; stretches Zn–F"}, {"frequency_cm-1": 450, "symmetry": "A1′", "area_percent_of_strongest": 96, "kinetic_energy_and_motion": "F 88%; stretches Zn–F"}, {"frequency_cm-1": 515, "symmetry": "E′", "area_percent_of_strongest": 2, "kinetic_energy_and_motion": "F 87%; stretches Zn–F"}, {"frequency_cm-1": 524, "symmetry": "E′", "area_percent_of_strongest": 2, "kinetic_energy_and_motion": "F 98%; stretches Zn–F"}], "optical_modes_by_where_symmetry_allows_them": {"Raman": "6A1′ + 7E″", "infrared": "7A2″", "Raman and infrared": "13E′", "neither Raman nor infrared": "3A1″ + 4A2′"}, "mean_electronic_permittivity": 2.37}, "structure": {"cell": {"a": 6.436, "c": 6.964}, "sites": [["Ca", "2c", "1/3", "2/3", 0], ["Ca", "2e", 0, 0, 0.2288], ["Zn", "3g", 0.4128, 0, 0.5], ["F", "2d", "1/3", "2/3", 0.5], ["F", "3f", 0.7365, 0, 0], ["F", "3g", 0.7671, 0, 0.5], ["F", "6i", 0.3862, 0, 0.2192]], "relaxed_in": "r²SCAN", "starting_structure": "a guess, made by putting other elements into another crystal's structure, and relaxing or resizing it with learned potentials"}, "ground_state": {"method": "r²SCAN", "program": "dft", "energy_above_hull_meV_per_atom": 46, "magnetic_order": "none"}, "notes_on_the_results": {"notes": ["The line at 450 cm⁻¹ is 96% as strong as the strongest, so a small error could make them change places.", "For the three strongest lines, the sites with at least 15% of the kinetic energy are: F4 (59%) and Ca2 (31%) in the E″ line at 203 cm⁻¹; F4 (82%) in the A1′ line at 450 cm⁻¹; F4 (79%) and F2 (19%) in the A1′ line at 191 cm⁻¹. An element's sites are numbered in the structure's order.", "The lowest frequency is too near zero to tell whether the crystal would distort, since for such a vibration a real one under 29 cm⁻¹ can't be told from an imaginary one.", "Polar modes are given at their transverse frequencies, with only the Raman area that is scattered within about 15 cm⁻¹ of those. Their longitudinal and oblique waves scatter at other frequencies, up to 544 cm⁻¹, and are left out of the lines, the total and the shares.", "An imaginary mode, A1″ at 12i cm⁻¹, isn't Raman-active, and so isn't among the lines."]}, "run_times": {"this_property": ["r²SCAN DFPT Γ-point phonons, permittivity and Born charges with their ground state (21 atoms, 4×4×4 k-mesh, further k-points of its own for the field's response): 35 s on 16 vCPUs (AMD EPYC).", "r²SCAN DFPT Raman tensors and χ⁽²⁾ with their ground state (21 atoms, 3×3×3 k-mesh, further k-points of its own for the field's response): 25 s on 16 vCPUs (AMD EPYC).", "Together these used 16 vCPU-minutes."]}}